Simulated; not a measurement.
{"reaction": "MoO2I2 + HN(CH3)2 → MoO2(N(CH3)2)I + HI", "what": "Protolysis in the gas: the N(CH3)2 of HN(CH3)2 takes the place of I on Mo, and that leaves with its H.", "about": "One reaction of two uncharged molecules in the gas. The first is a precursor for atomic layer or chemical vapour deposition, a fragment of one or the product of its earlier exchanges, and the other a co-reactant, etchant, by-product or radical that it may meet. Such reactions run where doses overlap, and are only analogues of those on a surface. The reaction was listed by rule, so the same pair may react faster in another way, and its molecules may never have been made. Each is taken as a monomer, though some, such as BH3 and many of Al's, dimerise. Formulas show which atoms are joined, and no multiple bonds.", "method": {"program": "PySCF 2.15.1, in Gaussian basis sets with density fitting. Elements beyond Kr have scalar-relativistic core potentials, and lighter ones no relativity.", "search": "The learned potential OrbMol-v2 searched each molecule's shapes, conformers and spins. It sought the path from random guesses with the bonds half made, and by drawing the free molecules together, and followed each saddle down on both sides. Isomers of one complex are taken to interconvert freely.", "structures": "The lowest few forms of each molecule and the lowest path's saddles were relaxed in ωB97X-D3(BJ), in def2-TZVP with def2-SVP on C and H. So were that path's intermediates, and the reactants' complex and the deepest one where the potential binds them by over 34 kJ/mol, in one whole spin. That functional also gave the harmonic vibrations (by finite differences), the dipoles, the Mayer bond orders and the Hirshfeld charges, whose free atoms are spherical, spin-restricted Hartree–Fock ones.", "energies": "Single points on those structures in def2-TZVPD, with no counterpoise correction. ωB97M-V is the main method, and each molecule has the spin that is lowest in it. Open shells are unrestricted, and so is a singlet saddle, pair's complex or molecule with a partly filled d shell, where ωB97X-D3(BJ) finds that lower. Those states were tested for stability only in that functional, from which the others start. The d⁰ molecules of Cr, Ru and Os were tested too, unless a doubt says otherwise, but are taken as open shells only where all four functionals prefer that by 8 kJ/mol or more, since exact exchange favours it. Other singlet molecules are restricted and untested. r²SCAN has no exact exchange, and usually puts barriers too low. Spin–orbit coupling is left out, but for the levels of free O, OH and halogen atoms, which are from separate first-order PBE0 runs in our DFT code.", "CCSD(T)": "On restricted Hartree–Fock orbitals with a frozen core, in def2-TZVPP, plus MP2's change on going to def2-QZVPP. It isn't extrapolated to a complete basis. Transition metals' outer s and p shells, and the d shells of Ga to Br and In to I, are correlated in these valence bases with no counterpoise correction, which overbinds their saddles and complexes (by up to 26 kJ/mol, or 39%, in a few tests in MP2).", "thermal_terms": "Ideal gases at 1 bar, of rigid rotors with unscaled harmonic vibrations, each in one conformer. The entropy of modes under about 100 cm⁻¹ is damped by Grimme's formula. All the methods share these terms.", "rates": "Transition-state theory from the free reactants over each saddle, with Eckart's tunnelling. That is in series with their meeting, as hard spheres 5 Å across, and with the products' parting, by detailed balance with such a meeting (or for a single product, with its falling apart at kT/h). They're forward rates, in the limit of high pressure, with any complex in a steady state. An error of 10 kJ/mol changes one eightfold at 300 °C. The shared entropies' error can be tenfold too, and isn't in the spread."}, "known_errors": ["Against measurements on small molecules, ωB97M-V missed three of our five marks. Its reaction enthalpies are off by 7 kJ/mol on average (8%) in 27 cases with no transition metal, which passed, and by 20 (24%) in 14 with one, which missed. Its 16 rates of abstraction are off threefold on average, which passed. Its 12 other rates are off twentyfold, and their changes between like cases by 106%, which missed. The worst are its only two of transition metals: Ti(NMe2)4 with NH3 is ten million times too slow, for no known reason, and Fe(CO)4 with H2, which changes spin, 20,000 times too fast. Its 20 activation energies are off by 7 kJ/mol (42%), which missed. In that order CCSD(T), which lacks that Ti case, is off by 6%, 16%, elevenfold, eightfold and 21%. Four more cases have no calculated rate. Nearly all the rates are of silanes and germanes, and none is of Mo, W, Ru, Rh or Ir, nor of an exchange between centres, a silylation, an addition to an oxo or a transfer of O.", "In 47 random cases with a rate, most of them small, a separate search from other random starts gave one over ten times higher in 1 (2%), by 300,000 times, and over ten times lower in 2.", "DFT refines only the potential's lowest saddle for a stage, unless that fails. "], "molecules": {"MoO2I2": {"spin": "singlet", "reacting_bonds": ["Mo–I 2.57 Å, order 1.12"], "charges_e": ["Mo +0.75"], "dipole_D": 1.74, "symmetry_number": 2}, "HN(CH3)2": {"spin": "singlet", "reacting_bonds": ["H–N 1.01 Å, order 0.98"], "dipole_D": 1.07, "symmetry_number": 1}, "MoO2(N(CH3)2)I": {"spin": "singlet", "reacting_bonds": ["Mo–N 1.89 Å, order 1.06"], "charges_e": ["Mo +0.81"], "dipole_D": 4.99, "symmetry_number": 1}, "HI": {"spin": "singlet", "reacting_bonds": ["H–I 1.61 Å, order 0.99"], "dipole_D": 0.51, "symmetry_number": 1}}, "reaction_enthalpy_at_298_K_kJ_mol": {"ωB97M-V": 4.2, "PW6B95-D3(BJ)": 13.8, "PBE0-D3(BJ)": 11.0, "r²SCAN-D4": 8.2, "CCSD(T)": 9.6, "range": "9.6 kJ/mol, 103% of their mean size", "signs": "agree"}, "of_which_zero_point_kJ_mol": -14.3, "reaction_entropy_at_298_K_J_mol_K": -17.6, "ωB97M-V_reaction_free_energy_at_1_bar_kJ_mol": {"100 °C": 10.9, "200 °C": 12.8, "300 °C": 14.5, "400 °C": 16.1}, "paths": [{"whole_spin": "singlet", "tries": 128, "path": "The lowest found. A lower one may exist.", "stages": [{"saddle_between": "the reactants' complex and the products' complex, by descents on the potential, whose saddle is like this one", "imaginary_mode_cm-1": "615i", "enthalpy_over_the_free_reactants_at_298_K_kJ_mol": {"ωB97M-V": 31.4, "PW6B95-D3(BJ)": 36.0, "PBE0-D3(BJ)": 18.1, "r²SCAN-D4": 12.8, "CCSD(T)": 29.3, "range": "23.2 kJ/mol, 91% of their mean size", "signs": "agree"}, "of_which_zero_point_kJ_mol": -11.1, "entropy_at_298_K_J_mol_K": -161.4, "parting": ["Mo–I 4.36 Å, order 0.07", "H–N 1.28 Å, order 0.37"], "forming": ["Mo–N 2.00 Å, order 0.77", "H–I 1.89 Å, order 0.69"], "charge_on_the_first_reactants_atoms_e": -0.21, "structure_Å": "Mo 0.00 0.00 0.00; I -1.22 4.03 -1.13; I -2.46 0.02 -0.68; O 0.81 -1.30 -0.65; O 0.21 0.00 1.65; C 1.25 1.50 -2.15; H 2.20 0.95 -2.20; H 0.47 0.95 -2.70; H 1.35 2.50 -2.61; N 0.83 1.67 -0.74; H -0.11 2.53 -0.84; C 1.82 2.40 0.07; H 1.98 3.39 -0.38; H 2.77 1.84 0.11; H 1.43 2.54 1.09"}], "lowest_complexes_found": [{"what": "the reactants' complex", "enthalpy_over_the_free_reactants_at_298_K_kJ_mol": {"ωB97M-V": -86.1, "PW6B95-D3(BJ)": -78.6, "PBE0-D3(BJ)": -81.9, "r²SCAN-D4": -77.0, "range": "9.1 kJ/mol, 11% of their mean size", "signs": "agree"}, "entropy_at_298_K_J_mol_K": -176.5, "parting": ["Mo–I 2.70 Å, order 0.96", "H–N 1.02 Å, order 0.94"], "forming": ["Mo–N 2.29 Å, order 0.45", "H–I 2.78 Å, order 0.03"], "charge_on_the_first_reactants_atoms_e": -0.26}]}], "rates": {"°C": [100, 200, 300, 400], "log10_rate_constant_cm3_per_molecule_and_s": {"ωB97M-V": [-19.2, -18.2, -17.5, -17.0], "PW6B95-D3(BJ)": [-19.9, -18.7, -17.9, -17.4], "PBE0-D3(BJ)": [-17.4, -16.7, -16.3, -16.0], "r²SCAN-D4": [-16.6, -16.2, -15.8, -15.6], "CCSD(T)": [-18.9, -18.0, -17.3, -16.8], "range": [3.3, 2.5, 2.1, 1.8]}, "ωB97M-V_log10_chance_per_collision": [-9.8, -8.8, -8.2, -7.7], "ωB97M-V_limited_at_300_°C_by": "a saddle", "ωB97M-V_tunnelling_factor_at_the_highest_saddle": [1.3, 1.2, 1.1, 1.1]}, "run_times": ["search over shapes, conformers and spins, with the learned potential OrbMol-v2, 4 runs (2 to 13 atoms): 7 to 37 s each on 4 vCPUs (AMD EPYC, Intel Xeon).", "ωB97X-D3(BJ) relaxations and vibrations, and single points in four functionals, in PySCF, 2 runs (5 to 13 atoms): 438 to 967 s each on 8 vCPUs (AMD EPYC).", "ωB97X-D3(BJ) relaxations and vibrations, and single points in four functionals, in PySCF, 2 runs (2 to 10 atoms): 11 to 95 s each on 4 vCPUs (AMD EPYC).", "search for a reaction's path, with the learned potential OrbMol-v2, 2 runs (15 atoms): 325 to 416 s each on 16 vCPUs (AMD EPYC).", "ωB97X-D3(BJ) saddle search and vibrations, and single points in four functionals, in PySCF (15 atoms): 1,728 s on 8 vCPUs (AMD EPYC).", "ωB97X-D3(BJ) relaxation of a complex, its vibrations, and single points in four functionals, in PySCF (15 atoms): 2,226 s on 8 vCPUs (AMD EPYC).", "CCSD(T) in a triple-zeta basis, and MP2 in that and a quadruple-zeta one, in PySCF, 2 runs (13 to 15 atoms): 2,297 to 6,110 s each on 32 vCPUs (AMD EPYC).", "CCSD(T) in a triple-zeta basis, and MP2 in that and a quadruple-zeta one, in PySCF (5 atoms): 1,362 s on 8 vCPUs (AMD EPYC).", "CCSD(T) in a triple-zeta basis, and MP2 in that and a quadruple-zeta one, in PySCF, 2 runs (2 to 10 atoms): 5 to 91 s each on 4 vCPUs (AMD EPYC)."]}